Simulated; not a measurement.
{"title": "Diffusion of I through fcc Co, as an interstitial", "series": ["I in elemental metals, between the sites", "Light impurities in fcc Co, between the sites"], "method": "Plane-wave PAW DFT in VASP 6.6.1, in a neutral periodic cell of the ideal crystal, of fixed size, with no spin–orbit coupling. The crystal is treated as wholly ferromagnetic, even above its Curie point, and RPBE leads since r²SCAN overstates such metals' magnetism. No other magnetic order was tried. The learned potentials PET-OMat-S 1.0 and PET-MAD-S 1.6 proposed structures and shaped the optimiser's steps, and give none of the values. RPBE relaxed them with quicker settings: a coarse 2×2×2 k-mesh, a smearing of 0.2 eV, a cutoff of 400 eV, and softer PAW datasets, some with fewer semicore shells. Those also gave the guest's force constants, by central differences with the host held still. Its final energies are single points at 500 eV, with the recommended or harder datasets, on a 6×6×6 mesh in the coarse mesh's density (Harris's energy), extrapolated from a smearing of 0.1 eV to none. For those each structure was given any symmetry that it had within 0.1 Å, and stretched to those datasets' lattice, which was relaxed at 800 eV. r²SCAN and PBEsol gave single points at those structures on the coarse mesh, stretched to each one's own lattice, and take RPBE's correction for the mesh and its force constants. Each relaxed its own gases and elements.", "search": "Between them the potentials found 16 forms and tried 164 paths. RPBE's runs on those that could matter numbered 53 for single points, 3 for relaxations and 7 for searches for saddles. Each new saddle that converged was followed down to its ends. Twenty random cases were searched again, harder and from another seed but with the same potentials. They gave no path that was over 0.02 eV (1%) lower. The guest may push out a host atom that stays near, but the crystal has no other defect. In a real film, grain boundaries are often much faster than the lattice.", "definitions": "A migration barrier is the highest saddle of the lowest path found on which the guest can travel without end in those directions, over its lowest form. Directions are on the conventional cell's three axes. The diffusivity is a lone interstitial's, from harmonic transition-state theory for each hop found, summed over the crystal's network of them. It counts only the guest's own vibrations, and leaves out the host's, tunnelling, recrossing, expansion, melting and changes of phase. The theory fails where a barrier is under a few kT, and an error of 0.1 eV is 0.75 decades at 400 °C. The activation energy and D₀ are those of the tangent to ln D against 1/kT. The permeability is the interstitials' steady flux times a film's thickness, with 1 bar of each named gas on one side and no guest on the other. It assumes a dilute solution, surfaces in equilibrium with the gases, and that no compound of the guest forms, so under a reactive gas it's only a coefficient, to be scaled down to the guest's real activity. A relaxation volume is the defect's swelling of the crystal at a fixed shape: the rise in the cell's pressure times its volume, over the bulk modulus for an even scaling of the perfect crystal. A free crystal's can differ much where the crystal is anisotropic or its atoms shift under pressure, and a small one even in sign. The strain energy is roughly what the even swelling would release, and hasn't been taken off.", "known_errors": "We found no sound measurement for this sort of guest and host, so these values are unchecked. In tests, a still finer mesh moved barriers by up to 0.04 eV (3%) in eight cases, harder datasets at 600 eV by up to 0.01 eV (1%) in six, and a self-consistent density by as much in five. The fine mesh's own correction can be 0.2 eV (about 10%), so the path that the coarse one chose may not be quite the lowest. The cell's size wasn't tested. Relaxation volumes come from the coarse mesh, and were up to 12% off for five interstitials, and probably about 20% for copper's vacancy, though one doubtful test gave 50%. A hop that seemed to lie well under the highest had only one single point, which can miss its top.", "doubts": ["Some of these results are doubtful; see the notes after them."], "host": {"name": "fcc Co", "structure": "face-centred cubic", "space_group": "Fm-3m (225)", "RPBE lattice constants, Å": [3.554, 3.554, 3.554], "RPBE bulk modulus, under a uniform stretch with no relaxation, GPa": 189, "supercell": "108 sites, about 10 Å or more from their images", "moment, μB per atom": {"RPBE": 1.71, "r²SCAN": 1.88, "PBEsol": 1.6}}, "traps": "In RPBE, a vacancy binds this guest by 5.13 eV. With vacancies in equilibrium, RPBE has only about 10^-24 of the guests as interstitials at 400 °C. So a measured diffusivity would be that much lower, unless the guest moves faster with vacancies, which wasn't calculated. Such traps lower the effective diffusivity, but not the steady permeation by interstitials.", "values": {"migration barrier in all three dimensions, eV": {"static": {"RPBE": 0.91, "r²SCAN": 0.95, "PBEsol": 1.13}, "with zero-point energies": {"RPBE": 0.91, "r²SCAN": 0.95, "PBEsol": 1.13}}, "agreement": "RPBE, r²SCAN and PBEsol put the lowest static barrier from 0.91 to 1.13 eV, a spread of 24% of RPBE's value.", "diffusivity": {"log₁₀ D, with D in m²/s": {"100 °C": {"RPBE": -20.0, "r²SCAN": -21.1, "PBEsol": -22.9}, "400 °C": {"RPBE": -14.7, "r²SCAN": -15.5, "PBEsol": -16.2}, "800 °C": {"RPBE": -12.4, "r²SCAN": -12.9, "PBEsol": -13.3}}, "activation energy at 400 °C, eV": {"RPBE": 0.85, "r²SCAN": 0.93, "PBEsol": 1.08}, "log₁₀ D₀ at 400 °C, with D₀ in m²/s": {"RPBE": -8.3, "r²SCAN": -8.5, "PBEsol": -8.1}}, "log₁₀ of the permeability, in atoms m⁻¹ s⁻¹": {"under I₂": {"100 °C": {"RPBE": -84.6, "r²SCAN": -105.5, "PBEsol": -81.2}, "400 °C": {"RPBE": -39.1, "r²SCAN": -50.8, "PBEsol": -37.1}, "800 °C": {"RPBE": -18.0, "r²SCAN": -25.4, "PBEsol": -16.7}}, "under HI and H₂": {"100 °C": {"RPBE": -85.8, "r²SCAN": -107.2, "PBEsol": -83.0}, "400 °C": {"RPBE": -39.9, "r²SCAN": -52.0, "PBEsol": -38.3}, "800 °C": {"RPBE": -18.7, "r²SCAN": -26.3, "PBEsol": -17.6}}}}, "the lowest form, in RPBE": {"form": "The guest is on a site of Co, 0.0 Å from its centre. Site with no atom of its own within 0.7 Å: Co (2.5 Å from the guest). An atom of Co (2.8 Å from the guest) lies off the sites, or shares one. An atom of Co (2.8 Å from the guest) lies off the sites, or shares one.", "guest's nearest atoms' distances, Å": {"Co": [2.63, 2.65, 2.65, 2.65, 2.65, 2.65, 2.65, 2.74, 2.74, 2.74, 2.74, 2.77, 2.77]}, "guest's Bader charge, e": -0.16, "guest's Bader volume, Å³": 18.9, "guest's moment, μB": 0.06, "change in the cell's moment, μB": -2.8, "quanta of the guest's vibrations, meV": [14, 14, 15], "relaxation volume, Å³": 29.8, "strain energy of the fixed cell, eV": 0.43, "atoms around the guest (x y z from it, Å)": "Co -1.86 0.00 -1.86; Co 1.87 0.00 -1.87; Co -1.87 0.00 1.87; Co 0.00 -1.88 -1.87; Co 0.00 1.88 -1.87; Co -1.87 -1.88 0.00; Co -1.87 1.88 0.00; Co -0.21 -1.98 1.88; Co -0.21 1.98 1.88; Co 1.88 -1.98 -0.21; Co 1.88 1.98 -0.21; Co 1.82 -1.04 1.82; Co 1.82 1.04 1.82"}, "the highest saddle for travel in all three dimensions, in RPBE": {"on a hop in which": "the guest moves 1.16 Å, an atom of Co moves 0.94 Å and an atom of Co moves 0.94 Å", "form": "The guest lies 1.38 Å from the nearest site, which is one of Co. Sites with no atom of their own within 0.7 Å: Co (1.4 Å from the guest), Co (1.4 Å from the guest). An atom of Co (2.3 Å from the guest) lies off the sites, or shares one. An atom of Co (2.3 Å from the guest) lies off the sites, or shares one.", "guest's nearest atoms' distances, Å": {"Co": [2.28, 2.28, 2.33, 2.33, 2.48, 2.48, 2.63, 2.63]}, "guest's Bader charge, e": -0.12, "guest's Bader volume, Å³": 17.6, "guest's moment, μB": -0.04, "change in the cell's moment, μB": -4.6, "quanta of the guest's vibrations across the path, meV": [23, 24], "relaxation volume, Å³": 31.6, "strain energy of the fixed cell, eV": 0.48, "atoms around the guest (x y z from it, Å)": "Co 2.21 -0.58 0.00; Co -0.58 2.21 0.00; Co -0.60 -0.60 -2.18; Co -0.60 -0.60 2.18; Co -2.42 -0.54 0.00; Co -0.54 -2.42 0.00; Co 1.33 1.33 -1.85; Co 1.33 1.33 1.85; Co -2.29 1.32 -1.80; Co 1.32 -2.29 -1.80; Co -2.29 1.32 1.80; Co 1.32 -2.29 1.80"}, "path": {"about": "These hops can be repeated without end, with any steps between forms that differ by under 0.35 Å, which are taken to have no barrier and aren't listed. Energies here are RPBE's with the quicker settings, which can be 0.1 eV or more off, over form A, which is the lowest. A form with no energy wasn't fully relaxed in DFT, and its shape may be a learned potential's.", "forms": {"A": {"energy, eV": 0.0, "form": "The guest is on a site of Co, 0.0 Å from its centre. Site with no atom of its own within 0.7 Å: Co (2.5 Å from the guest). An atom of Co (2.8 Å from the guest) lies off the sites, or shares one. An atom of Co (2.8 Å from the guest) lies off the sites, or shares one.", "guest's nearest atoms' distances, Å": {"Co": [2.63, 2.65, 2.65, 2.65, 2.65, 2.65, 2.65, 2.74, 2.74, 2.74, 2.74, 2.77, 2.77]}}, "B": {"energy, eV": null, "form": "The guest is on a site of Co, 0.31 Å from its centre. An atom of Co (2.4 Å from the guest) lies off the sites, or shares one.", "guest's nearest atoms' distances, Å": {"Co": [2.41, 2.46, 2.46, 2.49, 2.5, 2.61, 2.66, 2.67, 2.71, 2.9, 2.92, 3.13]}}, "C": {"energy, eV": 0.04, "form": "The guest is on a site of Co, 0.09 Å from its centre. Site with no atom of its own within 0.7 Å: Co (3.6 Å from the guest). An atom of Co (2.6 Å from the guest) lies off the sites, or shares one. An atom of Co (4.7 Å from the guest) lies off the sites, or shares one.", "guest's nearest atoms' distances, Å": {"Co": [2.6, 2.61, 2.61, 2.61, 2.61, 2.66, 2.66, 2.66, 2.66, 2.79, 2.79, 2.79, 2.79]}}, "D": {"energy, eV": 0.08, "form": "The guest is on a site of Co, 0.33 Å from its centre. Site with no atom of its own within 0.7 Å: Co (2.8 Å from the guest). An atom of Co (2.3 Å from the guest) lies off the sites, or shares one. An atom of Co (3.6 Å from the guest) lies off the sites, or shares one.", "guest's nearest atoms' distances, Å": {"Co": [2.33, 2.46, 2.49, 2.49, 2.55, 2.61, 2.61, 2.72, 2.72, 2.78, 3.0, 3.0]}}, "E": {"energy, eV": null, "form": "The guest lies 0.95 Å from the nearest site, which is one of Co. Site with no atom of its own within 0.7 Å: Co (1.0 Å from the guest). An atom of Co (2.2 Å from the guest) lies off the sites, or shares one.", "guest's nearest atoms' distances, Å": {"Co": [2.24, 2.35, 2.35, 2.35, 2.35, 2.68, 2.76, 2.76, 2.76, 2.77]}}}, "hops": [{"from": "A", "to": "B", "in which": "an atom of Co moves 1.74 Å and an atom of Co moves 1.11 Å", "top, eV": 0.85}, {"from": "B", "to": "C", "top, eV": null, "note": "No saddle was shown to join these forms. The path is a learned potential's or a straight one, which DFT checked only by single points."}, {"from": "C", "to": "D", "top, eV": null, "note": "No saddle was shown to join these forms. The path is a learned potential's or a straight one, which DFT checked only by single points."}, {"from": "D", "to": "E", "in which": "an atom of Co moves 0.92 Å", "top, eV": 0.75}, {"from": "E", "to": "E", "in which": "the guest moves 1.16 Å, an atom of Co moves 0.94 Å and an atom of Co moves 0.94 Å", "top, eV": 0.88}, {"from": "E", "to": "D", "in which": "an atom of Co moves 0.92 Å", "top, eV": 0.75}, {"from": "D", "to": "C", "top, eV": null, "note": "No saddle was shown to join these forms. The path is a learned potential's or a straight one, which DFT checked only by single points."}, {"from": "C", "to": "B", "top, eV": null, "note": "No saddle was shown to join these forms. The path is a learned potential's or a straight one, which DFT checked only by single points."}, {"from": "B", "to": "A", "in which": "an atom of Co moves 1.74 Å and an atom of Co moves 1.11 Å", "top, eV": 0.85}]}, "notes_on_the_results": {"doubts": ["The fixed cell holds 0.43 eV of strain with the lowest interstitial, and in a larger one its energy would probably be lower by half of that or more.", "The fixed cell holds 0.48 eV of strain with the highest saddle, and in a larger one its energy would probably be lower by half of that or more."]}, "run_times": ["a perfect crystal, relaxed in r²SCAN in VASP, 2 runs (1 to 2 atoms): 142 to 189 s each on 32 vCPUs (AMD EPYC, Intel Xeon).", "a perfect crystal, relaxed in PBEsol in VASP, 2 runs (1 to 2 atoms): 55 to 140 s each on 32 vCPUs (AMD EPYC).", "a perfect crystal, relaxed in RPBE in VASP, 3 runs (1 to 2 atoms): 42 to 172 s each on 32 vCPUs (AMD EPYC).", "a reference gas, relaxed in r²SCAN in VASP, with its vibrations, 3 runs (2 atoms): 191 to 381 s each on 16 vCPUs (AMD EPYC, Intel Xeon).", "a reference gas, relaxed in PBEsol in VASP, with its vibrations, 3 runs (2 atoms): 65 to 195 s each on 16 vCPUs (AMD EPYC).", "a reference gas, relaxed in RPBE in VASP, with its vibrations, 3 runs (2 atoms): 65 to 102 s each on 16 vCPUs (AMD EPYC).", "single points in RPBE in VASP, with Bader charges by critic2, and RPBE's levels on the fine mesh, 7 runs (108 to 109 atoms): 2,041 to 6,032 s each on 32 vCPUs (AMD EPYC, Intel Xeon).", "a r²SCAN single point in VASP, on the coarse mesh, 7 runs (108 to 109 atoms): 3,359 to 6,050 s each on 16 vCPUs (AMD EPYC, Intel Xeon).", "a PBEsol single point in VASP, on the coarse mesh, 7 runs (108 to 109 atoms): 1,739 to 2,320 s each on 16 vCPUs (AMD EPYC, Intel Xeon).", "a search for forms and paths with the learned potential PET-OMat-S 1.0, which only proposes structures (109 atoms): 1,205 s on 8 vCPUs (AMD EPYC).", "a search for forms and paths with the learned potential PET-MAD-S 1.6, which only proposes structures (109 atoms): 1,392 s on 8 vCPUs (Intel Xeon).", "the choice of the next runs, with any further paths from the learned potential PET-OMat-S 1.0, 11 runs: 3 to 24 s each on 4 vCPUs (AMD EPYC, Intel Xeon).", "a RPBE single point in VASP, to screen a proposed structure, 53 runs (109 atoms): 894 to 3,120 s each on 16 vCPUs (AMD EPYC, Intel Xeon).", "a RPBE relaxation in VASP, with the guest's force constants, 3 runs (109 atoms): 2,678 to 3,158 s each on 32 vCPUs (AMD EPYC).", "a RPBE search for a saddle in VASP, with the guest's force constants and a descent to its ends, 6 runs (109 atoms): 1,794 to 21,906 s each on 32 vCPUs (AMD EPYC).", "a RPBE search for a saddle in VASP, from an elastic band, with the guest's force constants and a descent to its ends (109 atoms): 26,460 s on 32 vCPUs (AMD EPYC)."]}